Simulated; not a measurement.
{"material": "P6₃/mmc Ta₂AlC(0001) on Pnma Ca₂Ge(001)", "family": "metals on semiconductors and insulators", "design": {"substrate": "Ca2Ge", "film": "Ta2AlC", "fit": 1}, "method": "One abrupt interface between two stoichiometric slabs in vacuum, at 0 K, with the film strained to the substrate. Indices are on the axes of each space group's standard setting. Each crystal was relaxed beforehand in r²SCAN+rVV10 in VASP. The learned potential PET-MAD ranked its faces and endings, and with D3 chose the arrangement, and but for magnetic metals and some other magnets set the film's thinning and inner displacements and each slab's far face, which DFT holds as they are. r²SCAN+rVV10 in our DFT code (PAW, 480 eV, dipole correction) relaxed up to 6 Å on each side of the interface, and the same atoms of each slab alone, for up to three pairs of endings. The values are those of the pair with the highest work of separation less the cost of its two cuts, which is the potential's less what the bare slabs gain in DFT. Band edges are those of the unstrained bulk crystals in HSE06, plus any spin–orbit shift from r²SCAN in VASP, lined up by the atoms' potentials in each slab's middle, and followed to the interface along any field there.", "check_against_measurements": {"summary": "The barriers were compared with published measurements on 249 pairs, whatever face was measured and with a pair's two barriers related by its measured gap, and were 0.45 eV off for electrons and 0.53 for holes (root mean square), with the largest misses on wide gaps. Their differences between two substrates under one metal beat predicting none, though for electrons only narrowly without the gaps of over 5 eV, but those between two metals on one substrate didn't: they were 0.44 eV off against 0.38, though 70% of those measured at 0.2 eV or more had the right sign. The works were compared with those of 62 pairs, mostly from liquid drops on ceramics or glass and then raised by 28% (the median by which the solid metals' calculated surface energies exceed their liquids' measured surface tensions), and were 0.76 J/m² too high on average, most of all on nitrides, SiC and diamond, and their differences were worse than predicting none (1.04 against 0.54 J/m²). The dipole is unchecked. Where two metals' barriers were calculated to differ by 0.65 eV or more, the measured difference was typically a third of that, so a ranking of metals is the calculation's, and may not hold in real contacts. The 25 electron barriers that were calculated at 0.6 eV or less, with 1.5 eV or more for holes, were 0.5 eV too low on average. About a fifth of the library was added after this comparison: most of its magnets, ordered alloys and semimetals, every crystal of over 24 atoms, and those with Pr, Nd or a noble gas. Eleven electron barriers with those metals, seven of them Cr's, were then 0.77 eV off, or 0.43 without Cr on BN, which was 2.2 eV too low. Three more were stopped unfinished.", "properties": {"electron barrier": {"bar": "missed, with an error in a change of substrate of 0.63 eV, against a bar of 0.40 and 1.31 for predicting no change", "least_change_taken_as_resolved": "0.65 eV"}, "hole barrier": {"bar": "missed, with an error in a change of substrate of 0.80 eV, against a bar of 0.40 and 1.71 for predicting no change", "least_change_taken_as_resolved": "0.8 eV"}}, "failed": {"a barrier's change between two metals on one substrate": "an error of 0.44 eV, against a bar of 0.40 and 0.38 for predicting no change", "work of separation": "an error in a change of 1.04 J/m², against a bar of 0.45 and 0.54 for predicting no change"}}, "known_limit": "Against measurements of liquid metals on crystals with a gap, this method's works of separation did worse than predicting no change. They are those of ideal, clean faces, and can be many times the measured ones, above all on diamond, SiC and nitrides.", "warnings": ["Nothing tests how far the two crystals would react in time, or whether this interface could be grown. Other faces, endings or oxygen contents can give very different values."], "caution": "Some of these results are doubtful; see the notes after them.", "substrate": {"formula": "Ca2Ge", "space_group": "Pnma", "lattice_lengths_A": [7.615, 4.823, 8.999], "face": "(001)", "cells_in_the_ending": 1, "outer_planes_before_relaxing": "Ca, CaGe at 0.8 Å, CaGe at 2.4 Å", "on_the_relaxed_bare_face": "each element's outermost atom lies at a depth of 0.0 Å for Ca and 0.7 Å for Ge", "hse06_gap_eV": 0.69, "r2scan_rvv10_gap_without_spin_orbit_coupling_eV": 0.56, "spin_orbit_coupling_included": true, "bare_ionisation_energy_eV": 2.73, "bare_electron_affinity_eV": 2.03}, "film": {"formula": "Ta2AlC", "space_group": "P6_3/mmc", "lattice_lengths_A": [3.068, 3.068, 13.912], "face": "(0001)", "cells_in_the_ending": 1, "outer_planes_before_relaxing": "Ta, C at 1.3 Å, Ta at 2.5 Å", "on_the_relaxed_bare_face": "each element's outermost atom lies at a depth of 0.0 Å for Ta, 1.2 Å for C and 4.7 Å for Al", "note": "The lattice lengths are the unstrained crystal's, and the bare levels the strained film's.", "bare_work_function_eV": 5.13}, "fit": "9 cells of Ta₂AlC(0001) on 2 of Ca₂Ge(001), with [2-1-10] along [1-10], in 73.5 Å² and 132 atoms; the film is strained by +4.8% and −4.5% in the plane and +0.3% along its normal", "values": {"electron_barrier_eV": 0.67, "hole_barrier_eV": 0.03, "work_of_separation_J_per_m2": 2.31, "shortest_distance_across_A": 2.78, "interface_dipole_eV": 2.43}, "standard_errors": {"electron_barrier_eV": 0.2, "hole_barrier_eV": 0.2, "interface_dipole_eV": 0.2}, "definitions": {"electron_barrier_eV": "The substrate's conduction edge less the Fermi level.", "hole_barrier_eV": "The Fermi level less the substrate's valence edge.", "work_of_separation_J_per_m2": "The energy to part the interface into two relaxed slabs, with the film still strained.", "shortest_distance_across_A": "The shortest distance between an atom of the substrate and one of the film.", "interface_dipole_eV": "How far joining raises the film's levels against the substrate's, from where a common vacuum level puts them.", "standard_errors": "Rough allowances for tied endings, a field in a slab, charge in r²SCAN's bands or a semimetal's gap on the k-mesh. They aren't statistical, and leave out the method's own error."}, "search": ["the learned potential PET-MAD, with D3's dispersion, relaxed 32 placings of 2 pairs of endings, and has a work of separation of 2.42 J/m² for this one", "Ca₂Ge ends, before relaxing and in one cell of its face, in Ca, CaGe at 0.8 Å, CaGe at 2.4 Å", "Ta₂AlC ends, before relaxing and in one cell of its face, in Ta, C at 1.3 Å, Ta at 2.5 Å"], "other_endings": ["in the same DFT with Ta₂AlC ending in Al, Ta at 2.2 Å, which ranks 0.79 J/m² behind: electron barrier 0.41 eV, hole barrier 0.28 eV, dipole +1.96 eV and work of separation 1.59 J/m², with a bare work function of 4.41 eV for Ta₂AlC and Al–Ge nearest across (its joined cell's furthest atom, of Ge, moved 0.77 Å)"], "bonding": "shortest distance across 2.78 Å (Ta–Ge, the film's atom first); contacts within 1.17 times their covalent radii and 0.7 Å of both atoms' shortest: Ta–Ge 8.2 per nm² at 2.78–2.82 Å, Ta–Ca 15.0 per nm² at 2.98–3.43 Å", "structure": {"cell_A": [[4.823, 7.615, 0.0], [-4.823, 7.615, 0.0], [0.0, 0.0, 48.0]], "symbols": "Ca Ge Ca Ca Ge Ca Ca Ge Ca Ca Ge Ca Ca Ge Ca Ca Ge Ca Ca Ge Ca Ca Ge Ca Ca Ge Ca Ca Ge Ca Ca Ge Ca Ca Ge Ca Ca Ge Ca Ca Ge Ca Ca Ge Ca Ca Ge Ca Ca Ge Ca Ca Ge Ca Ca Ge Ca Ca Ge Ca Al Ta C Ta Al Ta C Ta Al Ta C Ta Al Ta C Ta Al Ta C Ta Al Ta C Ta Al Ta C Ta Al Ta C Ta Al Ta C Ta Al Ta C Ta Al Ta C Ta Al Ta C Ta Al Ta C Ta Al Ta C Ta Al Ta C Ta Al Ta C Ta Al Ta C Ta Al Ta C Ta", "substrate_atoms": 60, "positions_from_the_learned_potential_A": [[-1.21, 11.15, 6.62], [1.2, 1.95, 7.28], [1.2, 6.62, 7.28], [-1.21, 8.7, 8.78], [-1.21, 13.31, 8.9], [1.2, 3.7, 9.67], [1.21, 7.52, 10.95], [-1.21, 9.55, 11.63], [-1.21, 12.6, 11.87], [1.21, 2.63, 13.24], [1.21, 5.68, 13.48], [-1.21, 7.76, 14.16], [-1.21, 11.56, 15.45], [-3.62, 9.49, 16.13], [1.21, 6.44, 16.37], [-1.21, 8.79, 17.74], [3.62, 5.74, 17.98], [1.21, 3.67, 18.66], [1.21, 7.47, 19.95], [-1.21, 9.55, 20.63], [-1.21, 12.6, 20.87], [1.21, 2.63, 22.24], [1.21, 5.68, 22.48], [-1.2, 7.76, 23.16], [-1.21, 11.55, 24.37], [-3.67, 9.34, 24.95], [1.22, 6.52, 25.64], [-1.22, 8.89, 26.87], [-1.21, 12.83, 27.43], [0.88, 3.61, 27.12], [-1.21, 3.53, 6.62], [1.2, 9.57, 7.28], [-3.63, 6.62, 7.28], [3.61, 8.7, 8.78], [-1.21, 5.69, 8.9], [1.2, 11.32, 9.67], [-3.61, 7.52, 10.95], [-1.21, 1.93, 11.63], [-1.21, 4.98, 11.87], [1.21, 10.25, 13.24], [1.21, 13.3, 13.48], [3.62, 7.76, 14.16], [-1.21, 3.95, 15.45], [1.21, 9.49, 16.13], [-3.62, 6.44, 16.37], [3.62, 8.79, 17.74], [-1.21, 5.74, 17.98], [1.21, 11.28, 18.66], [-3.62, 7.47, 19.95], [-1.21, 1.93, 20.63], [-1.21, 4.98, 20.87], [1.21, 10.25, 22.24], [1.21, 13.3, 22.48], [3.62, 7.76, 23.15], [-1.21, 3.9, 24.19], [1.23, 9.34, 24.95], [-3.64, 6.51, 25.62], [3.62, 8.56, 26.93], [-1.22, 5.9, 27.46], [1.52, 11.22, 27.11], [-1.22, 5.96, 41.38], [-1.22, 4.26, 39.16], [-2.82, 5.08, 37.91], [-1.22, 5.9, 36.64], [-1.22, 4.17, 34.42], [-1.21, 5.91, 32.18], [-2.81, 5.1, 30.89], [-1.22, 4.23, 29.63], [0.39, 8.5, 41.38], [0.39, 6.79, 39.16], [-1.22, 7.61, 37.91], [0.39, 8.44, 36.64], [0.39, 6.71, 34.42], [0.39, 8.43, 32.2], [-1.21, 7.61, 30.91], [0.38, 6.81, 29.59], [2.0, 11.04, 41.38], [2.0, 9.33, 39.16], [0.39, 10.15, 37.91], [2.0, 10.98, 36.64], [2.0, 9.25, 34.42], [2.01, 11.0, 32.2], [0.4, 10.18, 30.99], [1.98, 9.34, 29.75], [0.39, 3.42, 41.38], [0.39, 1.72, 39.16], [-1.22, 2.54, 37.91], [0.39, 3.36, 36.64], [0.39, 1.63, 34.42], [0.38, 3.39, 32.2], [-1.21, 2.54, 30.95], [0.41, 1.72, 29.75], [2.0, 5.96, 41.38], [2.0, 4.26, 39.16], [0.39, 5.08, 37.91], [2.0, 5.9, 36.64], [2.0, 4.17, 34.42], [1.98, 5.91, 32.2], [0.38, 5.1, 30.89], [2.06, 4.28, 29.73], [3.61, 8.5, 41.38], [3.61, 6.79, 39.16], [2.0, 7.61, 37.91], [3.61, 8.44, 36.64], [3.61, 6.71, 34.42], [3.61, 8.44, 32.2], [1.99, 7.62, 30.95], [3.61, 6.82, 29.66], [-2.83, 8.5, 41.38], [-2.83, 6.79, 39.16], [-4.43, 7.61, 37.91], [-2.83, 8.44, 36.64], [-2.83, 6.71, 34.42], [-2.82, 8.43, 32.2], [-4.42, 7.62, 30.95], [-2.82, 6.81, 29.59], [-1.22, 11.04, 41.38], [-1.22, 9.33, 39.16], [-2.82, 10.15, 37.91], [-1.22, 10.98, 36.64], [-1.22, 9.25, 34.42], [-1.22, 11.0, 32.25], [-2.83, 10.18, 30.99], [-1.22, 9.38, 29.82], [0.39, 13.58, 41.38], [0.39, 11.87, 39.16], [-1.22, 12.69, 37.91], [0.39, 13.52, 36.64], [0.39, 11.79, 34.42], [0.41, 13.53, 32.2], [-1.21, 12.73, 30.98], [0.33, 11.9, 29.73]], "relaxed_positions_A": [[-1.21, 11.15, 6.62], [1.2, 1.95, 7.28], [1.2, 6.62, 7.28], [-1.21, 8.7, 8.78], [-1.21, 13.31, 8.9], [1.2, 3.7, 9.67], [1.21, 7.52, 10.95], [-1.21, 9.55, 11.63], [-1.21, 12.6, 11.87], [1.21, 2.63, 13.24], [1.21, 5.68, 13.48], [-1.21, 7.76, 14.16], [-1.21, 11.56, 15.45], [-3.62, 9.49, 16.13], [1.21, 6.44, 16.37], [-1.21, 8.79, 17.74], [3.62, 5.74, 17.98], [1.21, 3.67, 18.66], [1.21, 7.47, 19.95], [-1.21, 9.55, 20.63], [-1.21, 12.6, 20.87], [1.21, 2.63, 22.24], [1.21, 5.68, 22.48], [-1.21, 7.76, 23.28], [-1.21, 11.7, 24.34], [-3.68, 9.35, 24.97], [1.43, 6.82, 26.4], [-1.21, 9.09, 26.83], [-1.21, 12.52, 27.47], [0.86, 3.77, 26.99], [-1.21, 3.53, 6.62], [1.2, 9.57, 7.28], [-3.63, 6.62, 7.28], [3.61, 8.7, 8.78], [-1.21, 5.69, 8.9], [1.2, 11.32, 9.67], [-3.61, 7.52, 10.95], [-1.21, 1.93, 11.63], [-1.21, 4.98, 11.87], [1.21, 10.25, 13.24], [1.21, 13.3, 13.48], [3.62, 7.76, 14.16], [-1.21, 3.95, 15.45], [1.21, 9.49, 16.13], [-3.62, 6.44, 16.37], [3.62, 8.79, 17.74], [-1.21, 5.74, 17.98], [1.21, 11.28, 18.66], [-3.62, 7.47, 19.95], [-1.21, 1.93, 20.63], [-1.21, 4.98, 20.87], [1.21, 10.25, 22.24], [1.21, 13.3, 22.48], [3.62, 7.75, 23.2], [-1.21, 4.15, 24.13], [1.27, 9.35, 24.97], [-3.85, 6.82, 26.41], [3.61, 8.99, 26.82], [-1.21, 5.98, 27.49], [1.54, 11.38, 26.98], [-1.21, 5.88, 41.35], [-1.21, 4.18, 39.13], [-2.82, 5.0, 37.88], [-1.21, 5.82, 36.62], [-1.21, 4.09, 34.39], [-1.21, 5.87, 32.16], [-2.81, 5.05, 30.88], [-1.21, 4.2, 29.64], [0.4, 8.42, 41.35], [0.4, 6.71, 39.13], [-1.21, 7.54, 37.88], [0.4, 8.36, 36.62], [0.4, 6.63, 34.39], [0.41, 8.39, 32.18], [-1.21, 7.58, 30.89], [0.38, 6.77, 29.63], [2.0, 10.96, 41.35], [2.0, 9.25, 39.13], [0.4, 10.07, 37.88], [2.0, 10.9, 36.62], [2.0, 9.17, 34.39], [2.02, 10.95, 32.17], [0.41, 10.14, 30.96], [1.96, 9.29, 29.67], [0.4, 3.35, 41.35], [0.4, 1.64, 39.13], [-1.21, 2.46, 37.88], [0.4, 3.28, 36.62], [0.4, 1.55, 34.39], [0.38, 3.34, 32.17], [-1.21, 2.49, 30.88], [0.44, 1.68, 29.67], [2.0, 5.88, 41.35], [2.0, 4.18, 39.13], [0.4, 5.0, 37.88], [2.0, 5.82, 36.62], [2.0, 4.09, 34.39], [1.99, 5.88, 32.17], [0.39, 5.05, 30.88], [2.05, 4.24, 29.73], [3.61, 8.42, 41.35], [3.61, 6.71, 39.13], [2.01, 7.54, 37.88], [3.61, 8.36, 36.62], [3.61, 6.63, 34.39], [3.61, 8.4, 32.14], [2.01, 7.58, 30.88], [3.61, 6.79, 29.57], [-2.82, 8.42, 41.35], [-2.82, 6.71, 39.13], [-4.42, 7.54, 37.88], [-2.82, 8.36, 36.62], [-2.82, 6.63, 34.39], [-2.83, 8.39, 32.18], [-4.43, 7.58, 30.88], [-2.8, 6.77, 29.63], [-1.21, 10.96, 41.35], [-1.21, 9.25, 39.13], [-2.82, 10.07, 37.88], [-1.21, 10.9, 36.62], [-1.21, 9.17, 34.39], [-1.21, 10.96, 32.22], [-2.83, 10.14, 30.96], [-1.21, 9.36, 29.8], [0.4, 13.5, 41.35], [0.4, 11.79, 39.13], [-1.21, 12.61, 37.88], [0.4, 13.44, 36.62], [0.4, 11.71, 34.39], [0.41, 13.5, 32.17], [-1.21, 12.71, 30.93], [0.35, 11.86, 29.73]], "largest_force_eV_per_A": 0.014}, "notes_on_the_results": {"warnings": ["The Fermi level has reached r²SCAN's own valence band, whose carriers hold it back, so the barriers are less sure. The edges are read just behind the relaxed atoms."]}, "run_times": ["structure search with the learned potential PET-MAD and D3 (132 atoms): 183 s on 16 vCPUs (AMD EPYC).", "r²SCAN+rVV10 potentials and edges of a bulk crystal in our DFT code (12 atoms): 6 s on 16 vCPUs (AMD EPYC).", "HSE06 band edges of a bulk crystal in our DFT code (12 atoms): 10 s on 16 vCPUs (AMD EPYC).", "r²SCAN+rVV10 relaxation of a slab in our DFT code, 5 runs (60 to 132 atoms): 66 to 875 s each on 16 vCPUs (Intel Xeon).", "r²SCAN+rVV10 single point of a slab in our DFT code, 5 runs (60 to 132 atoms): 122 to 514 s each on 16 vCPUs (Intel Xeon)."]}